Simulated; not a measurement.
{"property": "how strain changes a point defect's energies", "host": "zircon-type HfSiO4", "formula": "HfSiO4", "defect": "Al on a site of Si", "symbol": "Al_Si", "method": "Plane-wave PAW DFT, in a supercell of 180 sites with one k-point away from Γ, Gaussian smearing of 0.01 eV and no symmetry, at 0 K and without vibrations, dispersion or spin–orbit coupling. Each charge starts from its own lowest site, structure and spin, which a search of many sites, rebonded shapes and random moves had found in r²SCAN and HSE06, without strain and with an older build. HSE06 relaxed the atoms to 0.005 eV/Å without strain, and to 0.01 at each strain of the series. DD-r²SCAN and r²SCAN each moved the atoms again, without strain. Each method has its own lattice and elastic constants, and its cutoff's middle is 510 eV in HSE06, 570 eV in DD-r²SCAN and 570 eV in r²SCAN. DD-r²SCAN is a dielectric-dependent global hybrid on r²SCAN, whose 26.9% of exact exchange is the inverse of r²SCAN's optical permittivity. Each relaxed cell was searched for lower electronic states. A strained one starts from the unstrained structure and magnetic order, so another form may come lower under strain. Dipoles come from the stress less the perfect supercell's, averaged over the defect's own symmetry. Charged formation energies have Kumagai and Oba's correction, with r²SCAN's static permittivity and its slope in the strain. Their dipoles take the band edge's own slope, in place of the program's estimated offset.", "known_error": "Against measurements, and as a share of their mean size, HSE06 missed the volumes of 12 dopants in Si, Ge, GaAs and diamond by 20% on average, the pressure shifts of 16 levels in Si, Ge, GaAs and InP by 19%, and the traceless dipoles of 6 defects in Si and diamond by 26%, with every clear sign right. Most of those levels' shifts are largely the band's own. No other host was checked, and so no oxide or nitride.", "definitions": "Strain and stress are positive in tension. The conventional cell's a lies along x and its b in the plane of x and y, and tensors are listed as xx, yy, zz, yz, xz and xy. The elastic dipole is minus the formation energy's slope in the strain, with the atoms' chemical potentials fixed. The relaxation volume is that energy's slope in the pressure, where 1 Å³ is 6.24 meV/GPa. It's the crystal's change of volume at a fixed number of sites. An atom's listed neighbours are only its nearest, and may leave out bonds that are over about a tenth longer. A charged defect's values depend on where its electrons go, and have the Fermi level tied to the valence band's top unless they name the conduction band. Where a strain splits either edge, dipoles and slopes take its mean, while the series takes the highest valence state and the lowest conduction one. Under biaxial strain the crystal is a film on the named plane with a free face, and under uniaxial stress a bar along the named direction with free sides, both by linear elasticity. The values hold only for the printed form and its copies under the host's symmetry. Any form on an unlike site or along an unlike bond wasn't strained, though it can lie close in energy and have slopes of the other sign.", "notes": ["By the search it can also take the charge 0 and +1, at which it wasn't strained."], "host_crystal": {"space_group": "I4_1/amd", "a_b_c_Å": {"HSE06": [6.591, 6.591, 5.958], "DD-r²SCAN": [6.552, 6.552, 5.937], "r²SCAN": [6.581, 6.581, 5.971]}, "volume_per_atom_Å3": {"HSE06": 10.78, "DD-r²SCAN": 10.62, "r²SCAN": 10.78}, "bulk_modulus_GPa": {"HSE06": 231, "DD-r²SCAN": 248, "r²SCAN": 235}, "elastic_constants_in_HSE06_GPa": {"C11": 438, "C12": 66, "C13": 155, "C33": 507, "C44": 116, "C66": 53}, "band_gap_eV": {"HSE06": 7.24, "DD-r²SCAN": 8.67, "r²SCAN": 5.99}, "gap_under_pressure_meV_per_GPa": {"HSE06": 24.6, "DD-r²SCAN": 24.3, "r²SCAN": 24.8}, "dipole_to_add_per_unit_charge_for_the_conduction_band_in_HSE06_eV": [5.8, 5.8, 5.3, 0.0, 0.0, 0.0]}, "states": [{"charge": -1, "net_spin_μB": 0, "structure_in_HSE06": {"point_group_within_0.1_Å": "-42m", "in_words": "One Al has 4 O at 1.73 Å, and lies on a site of Si, which in the perfect crystal has 4 neighbours at a mean 1.62 Å.", "nearest_atoms_Å": ["Al 0.00 0.00 0.00", "O 0.00 -1.26 1.18", "O -1.26 0.00 -1.18", "O 0.00 1.26 1.18", "O 1.26 0.00 -1.18"]}, "Bader_charges_and_volumes_in_HSE06": "Al +2.56 e and 3.4 Å³; the perfect host's Hf +2.85 e and 9.4 Å³; the perfect host's O -1.54 e and 13.1 Å³; the perfect host's Si +3.30 e and 2.8 Å³", "elastic_dipole_eV": {"HSE06": [5.9, 5.9, 13.1, 0.0, 0.0, 0.0], "DD-r²SCAN": [6.1, 6.1, 13.5, 0.0, 0.0, 0.0], "r²SCAN": [5.9, 5.9, 12.9, 0.0, 0.0, 0.0]}, "relaxation_volume_Å3": {"HSE06": 5.1, "DD-r²SCAN": 5.1, "r²SCAN": 5.1}, "relaxation_volume_with_the_Fermi_level_at_the_conduction_band_Å3": {"HSE06": 1.2, "DD-r²SCAN": 1.2, "r²SCAN": 1.2}, "slopes_of_the_formation_energy": {"meV_per_%_of_biaxial_strain": {"(0 0 1)": {"HSE06": -37, "DD-r²SCAN": -40, "r²SCAN": -38}}, "meV_per_%_of_strain_under_uniaxial_stress": {"[1 0 0]": {"HSE06": -17, "DD-r²SCAN": -19, "r²SCAN": -18}}}}], "agreement_of_the_methods": "Each of the defect's volumes and slopes has 3 methods. Of the 4 that aren't close to zero, they agree on every sign, and their range is a median 6% of the largest size.", "series_in_HSE06": {"hydrostatic_pressure": {"volume_change_%": [-1.5, 0.0, 1.5], "pressure_GPa": [3.61, 0.0, -3.33], "band_gap_eV": [7.323, 7.238, 7.152], "charge_-1": {"change_in_formation_energy_meV": [112, 0, -113], "mean_distance_from_Al_to_its_4_nearest_O_Å": [1.716, 1.725, 1.733]}}, "biaxial_strain_on_(0 0 1)": {"strain_%": [-2.0, -1.0, 0.0, 1.0, 2.0], "stress_GPa": [-9.11, -4.33, 0.0, 3.88, 7.31], "volume_change_per_unit_strain": 1.39, "band_gap_eV": [7.374, 7.32, 7.238, 7.15, 7.062], "rise_of_the_valence_top_beyond_its_mean_slope_meV": [-2, 1, 0, 5, 11], "charge_-1": {"change_in_formation_energy_meV": [86, 39, 0, -40, -78], "mean_distance_from_Al_to_its_4_nearest_O_Å": [1.715, 1.72, 1.725, 1.729, 1.732]}}, "uniaxial_stress_along_[1 0 0]": {"strain_%": [-1.0, 0.0, 1.0], "stress_GPa": [-4.05, 0.0, 3.74], "volume_change_per_unit_strain": 0.66, "band_gap_eV": [7.277, 7.238, 7.197], "charge_-1": {"change_in_formation_energy_meV": [18, 0, -19], "mean_distance_from_Al_to_its_4_nearest_O_Å": [1.722, 1.725, 1.727]}}}, "run_times": ["HSE06 relaxation and search for lower states of the perfect supercell, in the DFT code (180 atoms): 38 s on one H200.", "HSE06 relaxation and search for lower states, in the DFT code (180 atoms): 41 s on one H200.", "HSE06 relaxations and searches for lower states under strain of the perfect supercell, in the DFT code, 3 runs (180 atoms): 69 to 143 s each on one H200.", "HSE06 relaxations and searches for lower states under strain, in the DFT code (180 atoms): 331 s on one H200.", "DD-r²SCAN relaxation and search for lower states of the perfect supercell, in the DFT code (180 atoms): 55 s on one H200.", "DD-r²SCAN relaxation and search for lower states, in the DFT code (180 atoms): 62 s on one H200.", "r²SCAN relaxation and search for lower states of the perfect supercell, in the DFT code (180 atoms): 201 s on 16 vCPUs (AMD EPYC).", "r²SCAN relaxation and search for lower states, in the DFT code (180 atoms): 174 s on 16 vCPUs (AMD EPYC)."]}